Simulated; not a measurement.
{"formula": "FrNa2SbS4", "space_group": "I-42m", "property": "band gap", "method": {"name": "HSE06, without phonons or spin–orbit coupling, but for the values that name the coupling", "program": "dft", "known_error": "In our tests on 150 semiconductors to which it gave 1 to 4 eV, HSE06 missed the measured gap by 0.3 eV on average, and was up to about 1 eV too narrow in ionic ones."}, "notes": ["The change that spin–orbit coupling makes to the gap is from HSE06 made self-consistent with it.", "In our tests on 16 gaps under 4 eV, HSE06 with the coupling was 0.2 eV narrower than measured on average, and it can be 1 eV narrower in an ionic crystal.", "Coordinates of k are in the reciprocal axes of the conventional cell.", "The remaining notes are on the crystal's structure and ground state.", "Nearly all the compounds of Fr from which the hull is built are copies of like elements' compounds, so a missing competing phase is likelier than usual."], "values": {"band_gap_eV": 3.45, "gap_type": "indirect", "valence_top_at": "zone-boundary point k = (0.5, 0.5, 0)", "conduction_bottom_at": "Γ", "least_direct_gap_eV": 3.51, "least_direct_gap_at": "Γ", "band_gap_with_spin_orbit_eV": 3.36, "gap_type_with_spin_orbit": "direct, or nearly so", "least_direct_gap_with_spin_orbit_eV": 3.36}, "structure": {"cell": {"a": 7.339, "c": 8.926}, "sites": [["Fr", "2a", 0, 0, 0], ["Na", "4d", 0, 0.5, 0.25], ["Sb", "2b", 0, 0, 0.5], ["S", "8i", 0.1858, 0.1858, 0.3511]], "relaxed_in": "r²SCAN+rVV10", "starting_structure": "a guess, made by putting other elements into another crystal's structure, with its cell estimated from like compounds, by learned potentials and a fit to DFT's volumes"}, "ground_state": {"method": "r²SCAN+rVV10", "program": "dft", "energy_above_hull_meV_per_atom": 12, "band_gap_eV": 2.72, "band_gap_with_spin_orbit_eV": 2.66, "magnetic_order": "none"}, "run_times": {"this_property": ["HSE06 single point with band energies (8 atoms, 45 k-points, bands at 5 k-points): 10 s on 16 vCPUs (AMD EPYC).", "HSE06 single point (8 atoms, 16 k-points): 5 s on 16 vCPUs (AMD EPYC).", "HSE06+SOC single point (8 atoms, 16 k-points): 61 s on 16 vCPUs (AMD EPYC).", "Together these used 20 vCPU-minutes."]}}